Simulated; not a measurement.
{"property": "local vibrational modes of a defect", "host": "monoclinic ZrO₂", "formula": "ZrO2", "defect": "Hf on a site of Zr paired with N on a site of O", "symbol": "Hf_Zr–N_O", "charge": "+4", "space_group_of_the_host": "P2_1/c", "series": ["Local modes of N on a site of O paired with another defect, in monoclinic ZrO₂", "Local modes of Hf_Zr–N_O in monoclinic ZrO₂, by charge", "Local modes of Hf_Zr–N_O(+4) across hosts"], "method": "Every value is calculated by DFT, and not measured, in the plane-wave PAW program VASP 6.6.1, and is in the meta-GGA r²SCAN unless it's under another method's name. The cell has 72 sites, on the lattice of r²SCAN in our DFT code, with one mean-value k-point, a cutoff of 500 eV and the PAW files Hf_sv_GW, N_GW_new, O_GW_new and Zr_sv_GW. Its charge has a uniform background, and its forces no correction for that. Each run began with a rough one in PBEsol, from neutral atoms, whose mismatch in charge can set off a BRMIX warning there. The form and spin that it starts from were the lowest at this charge in HSE06, in a search of many sites, shapes and spins in our DFT code, on an earlier build, in which this charge is stable for some Fermi levels. That leaves out states whose carrier spreads into the host's bands. Such a search misses a lower form in about 4% of cases. r²SCAN relaxed that start, and moved the light atom (N#1) by ±0.02 Å along three axes. The other force constants began as the perfect supercell's in r²SCAN, with guessed springs for new bonds. Those that a local mode needs were then calculated, by further moves along it, until at least 95% of it lay along calculated moves. That analysis is by our own code. To compare methods, the screened hybrid HSE06 and the GGAs PBEsol and RPBE were each set to relax the defect in that cell, and to move it there along the highest of those modes, up to three (only the highest of a degenerate set), allowing for a small change in their shape. All keep that one lattice. Each method's own would change its values. There is no dispersion term, spin–orbit coupling, temperature or zero-point expansion of the lattice.", "lab_check": "For modes of heavier atoms, r²SCAN passed a check against 45 measured lines in semiconductors, with none in an oxide. It found no mode for one. Its harmonic values of the rest were 2.0% off on average and 9% at worst, and its changes between defects in one host were 8% off, with the right sign in 269 of the 270 that were over 3%. HSE06 was about 2% off, and PBEsol and RPBE 3 to 4% too low. Over both H and heavier atoms, 45 isotope shifts were 4.6% off. Most of the measured lines were read in abstracts, reviews and tables, and no mode in a gap of the host's bands was among them.", "known_error": "In 95 defects in oxides, nitrides and other crystals with wide gaps, a cell of about twice this size changed local modes by 0.5% on average and 2.6% at most, but for one that relaxed otherwise. A 2×2×2 k-mesh changed those of about 120 defects by 0.2% on average and 3% at most. Harder PAW files at 950 eV changed 115 defects' modes by 0.5% on average and 7% at most. Moving every atom changed three defects' by at most 0.2%. A mode near a band's edge can count as local in one cell and not in another, and one can be missed if it's weakly localised, above all in a gap, or if it lies mostly on a displaced neighbour. Under 1,000 cm⁻¹ HSE06's values, which come from its forces, are now and then rough. ", "definitions": "A local mode here lies outside the perfect crystal's phonon bands (over 1% above their top, or in a gap and 2.5% clear of them), and has at least 30% of its kinetic energy on the light atoms and their neighbours. The defect's other atoms may have modes of their own, which are given apart, and only where they were calculated and lie over 2% above the bands. The point group is that of the atoms within about 3 Å of the defect, to 0.05 Å. Modes that it makes degenerate are given as one, at their mean, since the cell's shape and its k-points can split them, and can lower the point group too. Wavenumbers are harmonic unless they're called anharmonic, and are for each element's commonest isotope. Whether a mode shows in infrared absorption or Raman scattering isn't calculated. A light atom's force constants and own wavenumbers are with every other atom held, along its three principal axes, and aren't lines of a spectrum. Its quartiles are those of the wavenumbers among which its kinetic energy along that axis is shared once all atoms move. Inside the host's bands these are rough, since they rest mostly on the perfect crystal's force constants, and are no sharp lines. A small v is a vacancy.", "structure_in_r²SCAN": {"shape": "One Hf lies on a 7-fold site of Zr, with 6 O at 2.07 to 2.19 Å and 1 N at 2.41 Å. One N lies between the sites, with 2 O at 1.35 to 1.37 Å, 1 Hf at 2.41 Å and 1 Zr at 2.59 Å. A 3-fold site of O is empty, 2.27 Å from the Hf and 2.13 Å from the N. Those two atoms are 2.41 Å apart.", "point_group": "C1", "atoms_Å": {"N#1": "0.000 0.000 0.000", "O#2": "-0.175 -0.789 1.087", "O#3": "-0.524 1.229 0.305", "Hf#4": "1.477 -0.073 -1.906", "Zr#5": "-2.250 0.154 1.282"}, "largest_force_left_eV/Å": 0.008}, "electrons_in_r²SCAN": {"net_spin_μB": 1, "moments_in_the_atoms'_spheres_μB": {"N#1": 0.52, "O#2": 0.14, "O#3": 0.1}, "least_gap_within_one_spin_at_the_k_point_eV": 2.88, "energies_of_other_net_spins_above_it_unrelaxed_eV": {"3 μB": 4.3}}, "top_of_the_host's_phonon_bands_in_r²SCAN": "806 cm⁻¹, from the force constants of a perfect cell of 144 sites. Those lack the long-range field of the longest longitudinal optical waves, which may lie higher, or in a gap. Without that field a gap among the optical bands can also close, and a mode in it then isn't listed.", "local_modes": [{"r²SCAN_wavenumber_cm⁻¹": 1117, "degeneracy": 1, "lies": "39% above the host's phonon bands", "shares_of_its_kinetic_energy": {"N#1": 0.61, "O#2": 0.25, "O#3": 0.14}, "moves_for_a_longest_of_1": {"N#1": "0.43 -0.11 -0.90", "O#2": "-0.11 -0.26 0.53", "O#3": "-0.18 0.36 0.20"}, "changes_of_bonds_with_those_moves": {"N#1–O#2": 1.3, "N#1–O#3": 0.9, "N#1–Hf#4": -0.98, "N#1–Zr#5": 0.83}, "isotopes_in_r²SCAN": [{"change": "¹⁵N in place of ¹⁴N at N#1", "wavenumber_cm⁻¹": 1095, "shift_cm⁻¹": -22.6}], "by_method_cm⁻¹": {"r²SCAN": 1117, "HSE06": 1190, "PBEsol": 1100, "RPBE": 1086}, "methods'_range_as_%_of_their_mean": 9.2}, {"r²SCAN_wavenumber_cm⁻¹": 933, "degeneracy": 1, "lies": "16% above the host's phonon bands", "motion": "N#1 moves to and fro between O#2 and O#3, lengthening one distance as it shortens the other: an asymmetric stretch.", "shares_of_its_kinetic_energy": {"N#1": 0.6, "O#3": 0.21, "O#2": 0.13}, "moves_for_a_longest_of_1": {"N#1": "0.24 -0.94 0.22", "O#2": "-0.02 0.31 -0.30", "O#3": "-0.17 0.51 0.12"}, "changes_of_bonds_with_those_moves": {"N#1–O#2": -1.12, "N#1–O#3": 1.44, "N#1–Zr#5": 0.16}, "isotopes_in_r²SCAN": [{"change": "¹⁵N in place of ¹⁴N at N#1", "wavenumber_cm⁻¹": 914, "shift_cm⁻¹": -18.8}], "by_method_cm⁻¹": {"r²SCAN": 933, "HSE06": 1032, "PBEsol": 942, "RPBE": 909}, "methods'_range_as_%_of_their_mean": 12.8}], "light_atoms_in_r²SCAN": [{"atom": "N#1", "neighbours_Å": {"O#2": 1.354, "O#3": 1.37, "Hf#4": 2.412, "Zr#5": 2.594}, "principal_axes": [{"axis": "-0.44 0.13 0.89", "force_constant_eV/Å²": 42.9, "own_wavenumber_cm⁻¹": 912, "quartiles_cm⁻¹": [350, 1120, 1120]}, {"axis": "-0.24 0.94 -0.26", "force_constant_eV/Å²": 29.5, "own_wavenumber_cm⁻¹": 757, "quartiles_cm⁻¹": [280, 930, 930]}, {"axis": "0.87 0.32 0.38", "force_constant_eV/Å²": 4.95, "own_wavenumber_cm⁻¹": 310, "quartiles_cm⁻¹": [250, 300, 330]}]}], "bonds_by_method_Å": {"mean from N#1 to O#2 and O#3": {"r²SCAN": 1.362, "HSE06": 1.344, "PBEsol": 1.36, "RPBE": 1.371}}, "host_crystal": {"primitive_cell_Å": ["5.1534 0.0000 -0.0098", "0.0000 5.2249 0.0000", "-0.8617 0.0000 5.2606"], "supercell_matrices": {"72 sites": [[-1, 1, 1], [-1, -1, 1], [1, 0, 2]]}}, "run_times": ["r²SCAN relaxation, force constants and local modes, in VASP, in the small cell (72 atoms): 7,436 s on 16 vCPUs (AMD EPYC).", "HSE06 relaxation and displacements, in VASP, in the small cell (72 atoms): 6,754 s on 32 vCPUs (AMD EPYC).", "PBEsol relaxation and displacements, in VASP, in the small cell (72 atoms): 1,196 s on 16 vCPUs (Intel Xeon).", "RPBE relaxation and displacements, in VASP, in the small cell (72 atoms): 2,129 s on 16 vCPUs (AMD EPYC).", "r²SCAN single point at another spin, in VASP, in the small cell (72 atoms): 332 s on 16 vCPUs (AMD EPYC)."]}